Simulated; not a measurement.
{"formula": "SrAg2P4O12", "space_group": "P4/nbm", "property": "core-level binding energy in X-ray photoemission", "of": {"line": "O 1s"}, "method": {"name": "HSE06 without the valence electrons' spin–orbit coupling, with a core electron taken out of one atom in a supercell of 76 atoms, and the valence electrons relaxed (ΔSCF)", "program": "dft", "known_error": "In our tests without moments, this calculation in HSE06 missed 25 measured lines of B to Ti by 0.45 eV on average, mostly on the low side."}, "notes": ["The hole leaves the supercell charged. The DFT code adds 0.73 eV for its periodic images, with the electrons' permittivity of 2.8 that it gives in r²SCAN.", "Counted from the valence band's top, an energy tells as much of that top as of the atom's charge, and a spectrum that is counted from the Fermi level would lie higher.", "The sites of O are numbered as the structure lists them, and a value without a site is the mean over its atoms.", "The energies are the calculation's own, with no measured line to set their scale. In the supercell, the DFT code's search for a lower state of the electrons was off. Satellites, vibrations and surfaces are left out.", "The remaining notes are on the crystal's structure and ground state.", "r²SCAN puts Cu's and Ag's filled d levels too high, so such a compound's gap is typically 0.8 to 1.5 eV too narrow, and can close."], "structure": {"origin_choice": 2, "cell": {"a": 9.918, "c": 5.122}, "sites": [["Ag", "4e", 0, 0, 0], ["Sr", "2a", 0.25, 0.25, 0], ["P", "8l", 0.5374, 0.25, 0.5], ["O", "8m", 0.1397, 0.8603, 0.3799], ["O", "16n", 0.0378, 0.1929, 0.2744]], "relaxed_in": "r²SCAN", "starting_structure": "a guess, made by putting other elements into another crystal's structure, and relaxing or resizing it with learned potentials"}, "values": {"binding_energy_from_the_valence_band_top_eV": 529.44, "binding_energy_from_the_valence_band_top_by_site_eV": {"O1": 530.77, "O2": 528.77}, "counted_from": "the valence band's top"}, "ground_state": {"method": "r²SCAN", "program": "dft", "energy_above_hull_meV_per_atom": 0, "magnetic_order": "none"}, "notes_on_the_results": {"notes": ["The same calculation in plain r²SCAN gives a mean of 531.10 eV. Part of that difference is the core's own, and alike in all of the element's crystals."]}, "run_times": {"this_property": ["HSE06 single point (38 atoms, 8 k-points): 23 s on 16 vCPUs (AMD EPYC).", "r²SCAN DFPT permittivity and Born charges with their ground state (38 atoms, 24 k-points, further k-points of its own for the field's response): 27 s on 16 vCPUs (AMD EPYC).", "pydefect, image-charge correction: 1 s on 4 vCPUs (Intel Xeon).", "HSE06 ΔSCF core-level binding energy from a ground state and a spin-polarised core-hole run, 2 runs (76 atoms, 4 k-points): 30 to 34 min each on 16 vCPUs (AMD EPYC).", "r²SCAN single point (38 atoms, 8 k-points): 10 s on 4 vCPUs (AMD EPYC).", "r²SCAN ΔSCF core-level binding energy from a ground state and a spin-polarised core-hole run, 2 runs (76 atoms, 4 k-points): 59 to 76 s each on 16 vCPUs (AMD EPYC).", "Together these used 18 vCPU-hours."]}}